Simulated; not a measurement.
{"film": "amorphous InGaZnO₄ of low density (5.24 g/cm³)", "defect": "an oxygen vacancy", "series": "Oxygen vacancies in amorphous InGaZnO₄ of low density (5.24 g/cm³), from site to site", "method": "Plane-wave PAW DFT in our DFT code, at the one k-point (¼, ¼, ¼) and at the film's own fixed lattice. r²SCAN found the structures, with the middle of a smooth cutoff at 330 eV in the searches and then at 540 eV. HSE06, DD-PBE0 and HISS are single points at those structures, at 510 eV. DD-PBE0 has 1/ε∞ = 0.307 of exact exchange, by the film's calculated ε∞, and HISS is a double range-separated hybrid. An even number of electrons was relaxed without spin, and then tested for a lower magnetic state in r²SCAN, but in the hybrids only at saddles with a narrow gap. \"HSE06, relaxed\" is no single point, but has each structure converged again in HSE06. At each charge DFT relaxed starting structures about the site, and for a full shell that stayed there a learned potential proposed more. The lowest form at the site was taken, which needn't be the lowest in the cell. Where hops were searched, it then settled, step by step, into any lower minimum that it reaches with its electrons kept, either over less than 0.2 eV or, if that minimum is no hop away, by a way no higher than its lowest hop. Values are for the settled form unless they say otherwise. A vacancy lies at that O site of the perfect film which is left over when all O are matched to those by the least movement, so it can move while trapped electrons stay on some of the same metals. An ionised one often settles at another site, and its main level then includes that move. Annealing, which wasn't done, would let an ionised one find lower sites and the glass close up further about it, and so raise its levels. A hop moves an O or H by over 1.5 Å to another site, or changes what an H is bonded to. It keeps any trapped electrons at every minimum and saddle on its way, and in r²SCAN has a barrier back of at least 0.15 eV. Its barrier is r²SCAN's highest saddle over the start, with no zero-point energy or correction for images. Where it has several, those within 0.1 eV of that one were tested too, and some lower ones, as where its prefactor is large. Its rate adds the waiting time over any of them that lengthens the wait by a quarter or more in some method. An untested one may still be the slowest. A rate is along that one way, and counts no time in any minimum but the start. A hop's end may fall further. A single hop may be undone, so these aren't the activation energies of diffusion. Climbing-image nudged elastic bands (NEBs) ran towards the likeliest neighbouring minima. A saddle was sought at each hump, and any that converged was relaxed down both sides, until saddles, or NEBs with no hump, joined the two ends, or a few rounds had run. The lowest hops found are given, with each sort of end in turn. Rates are from harmonic transition-state theory with quantum modes and no thermal expansion, times Skodje and Truhlar's tunnelling factor for a parabolic barrier. A prefactor is one saddle's rate divided by exp(−barrier/kT), so it includes the zero-point energy, which the barrier leaves out. Every method's rate has r²SCAN's prefactor, in which any other mode within 15 cm⁻¹ of zero counts as 15. The modes are the whole cell's, at the lower cutoff. Structures and charges are r²SCAN's. In, Ga and Zn count as bonded to O within 2.65, 2.35 and 2.5 Å, and to H within 2.45, 2.2 and 2.25. A bond to O is broken or made if it passes that by 0.15 Å on both sides. Coordinates are in Å from the O, the vacant site, the H or the middle of two H.", "film's_making": "The film is modelled by 8 cubic, periodic and stoichiometric cells of 168 atoms, with no surface and no hydrogen of their own. A learned potential cooled each from a melt, at 10 K/ps from 1,900 to 700 K, in a swollen box that it then released, which left it less dense, with wider voids. r²SCAN relaxed the cells to zero pressure, though a cube keeps a shear stress of about 1 GPa, and aged them: it put a vacancy (neutral, and +2) or a proton at each O, or a hydride beside each metal atom, relaxed, undid that and relaxed again, and kept any form that was over 0.04 eV lower with no O–O or metal–metal bond. A wider search can still find lower ones. A sputtered or ALD film isn't made so, and its structure may differ.", "known_errors": "At 34 sites r²SCAN's search was repeated with twice the effort and another seed. Of their 50 lowest barriers, 37 stayed within 0.05 eV. The rest moved by a median of 24%, and three several-fold, mostly as the defect began in another form. At the full cutoff and with opposite finite differences, 12 hops' r²SCAN prefactors moved by 0.08 of a decade (root mean square; 20%), but the harmonic approximation itself wasn't tested. Converged again in cells eight times as large, in r²SCAN at the lower cutoff, 61 barriers moved by 0.10 eV (root mean square; 12% of their mean), and most where the defect rearranges the film widely. Nine more had saddles whose filled level lay over r²SCAN's conduction edge or within 0.3 eV of it, and at least four of those ionised. Even with their electrons kept at the defect, the nine fell by 25% on average (17% in HSE06 at those structures), and two by over 75%. At the same structures, 31 r²SCAN barriers differed in VASP by 0.05 eV (root mean square; 6%). Against the RPA at the same structures, 36 barriers of defects with H were on average 12% lower in r²SCAN, and 7 to 8% in HSE06 and DD-PBE0, while HISS's scattered by 12%. For 24 of bare vacancies, the root mean square difference was 5% in HSE06 and DD-PBE0, 10% in r²SCAN and 14% in HISS. ", "lab_check": "We found no measured barrier or rate that is known to be this defect's, so these values are unchecked. Models of films' anneals and transistors' drift that were built on like calculations have missed their tests against measurements.", "cell": {"atoms": "In24 Ga24 Zn24 O96", "side_Å": 13.49, "film's_density_g/cm³": 5.24}, "site": "cell 6, site 143 (InZn3), an O that was chosen at random, apart from its cell's others", "charges": [{"charge": "+2", "start": {"vacant_O_site_in_the_perfect_film": {"its_metals_(and_how_many_O_each_has)": "Zn at 1.94 Å (3 O), In at 2.07 Å (5 O), Zn at 2.07 Å (4 O), Zn at 2.14 Å (4 O)", "Bader_charge_e": -1.28, "electron's_potential_energy_over_the_mean_at_O_eV": 0.06}}, "search": "10 relaxations at neighbouring places, 24 NEBs and 23 saddles", "hops": [{"hop": "the vacancy moves", "saddles_on_the_way": 1, "film's_change": {"furthest_move": "O by 2.50 Å", "move_over_0.5_Å": "4 O, 3 Zn, 1 Ga and 1 In", "bonds_broken": "1 Ga–O and 1 Zn–O", "bonds_made": "3 Zn–O"}, "saddle": {"its_unstable_mode_moves_most": "O", "moving_O's_metals": "Zn at 1.90 Å (3 O), In at 2.04 Å (4 O), Zn at 2.36 Å (4 O)", "atoms_within_3.5_Å_of_the_moving_O_xyz": "O 0.00 0.00 0.00; Zn -0.79 -1.07 -1.36; In 1.67 1.13 -0.33; Zn 0.61 -2.05 1.00; Zn -1.88 1.54 0.93; O -0.84 -2.63 -0.22; O 1.86 1.95 1.51; O -2.18 0.26 2.22; Zn -1.73 -1.48 2.48; O 3.34 -0.15 -0.53; O -0.96 -0.73 -3.18; O 0.07 -2.01 2.83", "imaginary_wavenumber_cm⁻¹": 142}, "end": {"metals_about_the_emptied_site": "InGaZn"}, "end_over_the_start_eV": {"r²SCAN": -0.21, "HSE06": -0.17, "DD-PBE0": -0.14, "HISS": -0.08, "HSE06, relaxed": -0.17}, "barrier_eV": {"r²SCAN": 0.59, "HSE06": 0.62, "DD-PBE0": 0.64, "HISS": 0.68, "HSE06, relaxed": 0.62}, "barrier's_range_across_methods": {"eV": 0.09, "percent_of_their_mean": 14}, "zero-point_change_eV": -0.02, "rates": {"100 °C": {"prefactor_THz": 7.9, "log10_of_the_rate_per_second": {"r²SCAN": 5.0, "HSE06": 4.5, "DD-PBE0": 4.2, "HISS": 3.7, "HSE06, relaxed": 4.5}, "range_in_decades": 1.2}, "250 °C": {"prefactor_THz": 7.7, "log10_of_the_rate_per_second": {"r²SCAN": 7.2, "HSE06": 6.9, "DD-PBE0": 6.7, "HISS": 6.3, "HSE06, relaxed": 6.9}, "range_in_decades": 0.9}, "400 °C": {"prefactor_THz": 7.7, "log10_of_the_rate_per_second": {"r²SCAN": 8.5, "HSE06": 8.2, "DD-PBE0": 8.1, "HISS": 7.8, "HSE06, relaxed": 8.2}, "range_in_decades": 0.7}}}, {"hop": "the vacancy moves", "saddles_on_the_way": 3, "at_the_highest": "a rearrangement on the way", "film's_change": {"furthest_move": "O by 3.12 Å", "move_over_0.5_Å": "9 O, 3 Ga, 1 In and 3 Zn", "bonds_broken": "2 In–O, 2 Ga–O and 4 Zn–O", "bonds_made": "2 In–O, 2 Ga–O and 6 Zn–O"}, "saddle": {"its_unstable_mode_moves_most": "O", "moving_O's_metals": "Zn at 1.85 Å (4 O), In at 1.94 Å (4 O)", "atoms_within_3.5_Å_of_the_moving_O_xyz": "O 0.00 0.00 0.00; Zn -0.92 1.00 1.26; In 0.60 0.32 -1.81; O 0.64 2.08 1.80; Ga 1.86 2.12 0.46; O 1.83 2.13 -1.38; O 2.00 -1.31 -2.03; O -1.72 0.23 2.84; O -2.36 0.02 -2.41; O 3.16 0.85 0.82; O -2.85 1.75 0.65", "imaginary_wavenumber_cm⁻¹": 103}, "end": {"metals_about_the_emptied_site": "InGaZn"}, "end_over_the_start_eV": {"r²SCAN": 0.45, "HSE06": 0.64, "DD-PBE0": 0.76, "HISS": 0.94, "HSE06, relaxed": 0.65}, "barrier_eV": {"r²SCAN": 1.37, "HSE06": 1.49, "DD-PBE0": 1.58, "HISS": 1.7, "HSE06, relaxed": 1.5}, "barrier's_range_across_methods": {"eV": 0.34, "percent_of_their_mean": 22}, "zero-point_change_eV": -0.07, "rates": {"100 °C": {"prefactor_THz": 100.0, "log10_of_the_rate_per_second": {"r²SCAN": -4.5, "HSE06": -6.1, "DD-PBE0": -7.4, "HISS": -9.0, "HSE06, relaxed": -6.3}, "range_in_decades": 4.5}, "250 °C": {"prefactor_THz": 80.0, "log10_of_the_rate_per_second": {"r²SCAN": 0.7, "HSE06": -0.5, "DD-PBE0": -1.4, "HISS": -2.5, "HSE06, relaxed": -0.6}, "range_in_decades": 3.2}, "400 °C": {"prefactor_THz": 71.0, "log10_of_the_rate_per_second": {"r²SCAN": 3.6, "HSE06": 2.7, "DD-PBE0": 2.0, "HISS": 1.1, "HSE06, relaxed": 2.6}, "range_in_decades": 2.5}}}, {"hop": "the vacancy moves", "saddles_on_the_way": 3, "at_the_highest": "a rearrangement on the way", "film's_change": {"furthest_move": "O by 1.89 Å", "move_over_0.5_Å": "6 O, 2 Ga and 5 Zn", "bonds_broken": "3 Ga–O and 5 Zn–O", "bonds_made": "2 Ga–O and 5 Zn–O"}, "saddle": {"its_unstable_mode_moves_most": "O", "moving_O's_metals": "Ga at 1.82 Å (4 O), Zn at 1.87 Å (3 O), In at 2.49 Å (5 O)", "atoms_within_3.5_Å_of_the_moving_O_xyz": "O 0.00 0.00 0.00; Ga -0.32 -0.94 -1.53; Zn 1.36 0.05 1.29; In -2.48 0.21 0.09; O -2.04 -1.70 -0.85; O 0.56 0.93 2.83; Ga 0.78 3.02 -0.21; O 1.20 -1.63 -2.41; O -2.34 0.70 2.01; O -0.82 -0.10 -3.07; Ga -0.95 1.88 2.39; O -2.36 1.63 -1.43; O -0.60 3.00 0.97; Zn -1.02 -3.10 0.02", "imaginary_wavenumber_cm⁻¹": 68}, "end": {"metals_about_the_emptied_site": "Ga2Zn"}, "end_over_the_start_eV": {"r²SCAN": 0.62, "HSE06": 0.59, "DD-PBE0": 0.61, "HISS": 0.62, "HSE06, relaxed": 0.58}, "barrier_eV": {"r²SCAN": 1.38, "HSE06": 1.5, "DD-PBE0": 1.58, "HISS": 1.71, "HSE06, relaxed": 1.48}, "barrier's_range_across_methods": {"eV": 0.34, "percent_of_their_mean": 22}, "zero-point_change_eV": -0.06, "rates": {"100 °C": {"prefactor_THz": 53.0, "log10_of_the_rate_per_second": {"r²SCAN": -4.9, "HSE06": -6.5, "DD-PBE0": -7.7, "HISS": -9.4, "HSE06, relaxed": -6.3}, "range_in_decades": 4.5}, "250 °C": {"prefactor_THz": 42.0, "log10_of_the_rate_per_second": {"r²SCAN": 0.4, "HSE06": -0.8, "DD-PBE0": -1.6, "HISS": -2.9, "HSE06, relaxed": -0.7}, "range_in_decades": 3.2}, "400 °C": {"prefactor_THz": 38.0, "log10_of_the_rate_per_second": {"r²SCAN": 3.3, "HSE06": 2.4, "DD-PBE0": 1.7, "HISS": 0.8, "HSE06, relaxed": 2.5}, "range_in_decades": 2.5}}}]}, {"charge": "0", "start": {"vacant_O_site_in_the_perfect_film": {"its_metals_(and_how_many_O_each_has)": "Zn at 1.94 Å (3 O), In at 2.07 Å (5 O), Zn at 2.07 Å (4 O), Zn at 2.14 Å (4 O)", "Bader_charge_e": -1.28, "electron's_potential_energy_over_the_mean_at_O_eV": 0.06}, "trapped_electrons": {"of_the_highest_filled_level": "In with 3 O has 21% (and gains 0.73 e), Zn with 2 O has 18% (and gains 0.42 e)", "closest_of_those_metals": "In–Zn at 2.63 Å, against 3.32 in the perfect film"}}, "search": "11 relaxations at neighbouring places, 13 NEBs and 16 saddles", "ionising": "It can give electrons to the conduction band. In r²SCAN the lowest such way found has its top 1.00 eV over the start. That is only an upper bound, and has no rate, since the band lies well over its true edge at this k-point. That way is lower than any hop that was found at this charge, so in r²SCAN it would probably ionise first.", "hops": [{"hop": "the vacancy moves", "saddles_on_the_way": 2, "film's_change": {"furthest_move": "O by 2.48 Å", "move_over_0.5_Å": "4 O, 1 Zn, 1 In and 1 Ga", "bonds_broken": "2 In–O", "bonds_made": "1 In–O and 2 Zn–O"}, "saddle": {"its_unstable_mode_moves_most": "O", "moving_O's_metals": "Ga at 1.84 Å (4 O), In at 2.04 Å (4 O)", "atoms_within_3.5_Å_of_the_moving_O_xyz": "O 0.00 0.00 0.00; Ga 1.77 0.04 0.47; In -1.23 0.87 1.37; O -1.31 2.48 0.05; O 2.62 -0.87 -0.96; In 0.08 2.59 -1.50; O 2.01 -0.82 2.09; O 2.40 1.62 1.15; Zn 0.90 -2.27 2.04; In 2.10 0.13 -2.72", "imaginary_wavenumber_cm⁻¹": 132}, "end": {"trapped_electrons": {"of_the_highest_filled_level": "In with 4 O has 20% (and gains 0.54 e), In with 4 O has 18% (and gains 0.47 e)", "closest_of_those_metals": "In–In at 2.94 Å, against 3.40 in the perfect film"}, "metals_about_the_emptied_site": "In2Ga"}, "end_over_the_start_eV": {"r²SCAN": 1.71, "HSE06": 1.79, "DD-PBE0": 1.87, "HISS": 2.02, "HSE06, relaxed": 1.77}, "barrier_eV": {"r²SCAN": 2.3, "HSE06": 2.68, "DD-PBE0": 3.03, "HISS": 3.35, "HSE06, relaxed": 2.61}, "barrier's_range_across_methods": {"eV": 1.06, "percent_of_their_mean": 38}, "zero-point_change_eV": -0.12, "rates": {"100 °C": {"prefactor_THz": 3900.0, "log10_of_the_rate_per_second": {"DD-PBE0": -25.3, "HSE06, relaxed": -19.7}, "range_in_decades": 5.6}, "250 °C": {"prefactor_THz": 2400.0, "log10_of_the_rate_per_second": {"DD-PBE0": -13.8, "HSE06, relaxed": -9.8}, "range_in_decades": 4.0}, "400 °C": {"prefactor_THz": 2000.0, "log10_of_the_rate_per_second": {"DD-PBE0": -7.4, "HSE06, relaxed": -4.3}, "range_in_decades": 3.1}}, "notes": ["At the saddle, in r²SCAN, HSE06 and HISS, the highest filled level lies over the conduction edge or within 0.3 eV of it, so in a larger cell the band may take its electrons.", "Its prefactor is unusually large, as the modes are much softer at the saddle. The harmonic rate may be too high, or another of its saddles may limit it."]}], "notes": ["Its first way out only rearranged the O about it, while its electrons stayed on the same two metals. The search went on past such minima, and counted them as its own site."]}], "note_on_the_runs": "A run of rough relaxations has up to four, with the time of all and the steps of the longest.", "run_times": ["rough r²SCAN relaxations of a search, in our DFT code, 6 runs (167 atoms): 135 to 494 s each on 8 vCPUs (AMD EPYC, Intel Xeon).", "rough r²SCAN bands, with their saddles and descents, in our DFT code, 37 runs (167 atoms): 234 to 1,814 s each on 8 vCPUs (AMD EPYC).", "r²SCAN saddle search and single point, in our DFT code, 5 runs (167 atoms): 306 to 548 s each on 8 vCPUs (AMD EPYC, Intel Xeon).", "single points in HSE06, DD-PBE0, HISS, with the search for lower states, in our DFT code, 6 runs (167 atoms): 41 to 72 s each on one H200.", "HSE06 saddle search and single point, in our DFT code, 3 runs (167 atoms): 40 to 50 s each on one H200.", "r²SCAN relaxation and single point, in our DFT code, 4 runs (167 atoms): 305 to 441 s each on 8 vCPUs (AMD EPYC, Intel Xeon).", "HSE06 relaxation and single point, in our DFT code, 3 runs (167 atoms): 27 to 46 s each on one H200.", "the whole cell's rough r²SCAN force constants, by finite differences, in our DFT code, 5 runs (167 atoms): 177 to 206 s each on one H200.", "single points in HSE06, DD-PBE0, HISS, with the search for lower states, in our DFT code, 2 runs (167 atoms): 52 to 131 s each on one H100.", "HSE06 saddle search and single point, in our DFT code (167 atoms): 48 s on one H100.", "HSE06 relaxation and single point, in our DFT code (167 atoms): 24 s on one H100.", "the whole cell's rough r²SCAN force constants, by finite differences, in our DFT code (167 atoms): 302 s on one H100."]}